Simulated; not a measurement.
{"property": "segregation of a dopant, solute or vacancy to a planar fault", "host": "TaSi2", "host_structure": "C40", "fault": "stacking fault on (0 0 0 1), with a shift of 1/6[2 -1 -1 0]", "guest": "Pt on a site of Ta", "series": ["Guests on sites of Ta at the stacking fault on (0 0 0 1), with a shift of 1/6[2 -1 -1 0] in C40 TaSi2"], "definition": "A segregation energy is that of the cell with the guest at a site, less that with it at the reference, 12.1 Å from the fault's middle. A negative one means that the fault binds the guest.", "method": "r²SCAN, with plane waves and PAW, in a fixed periodic cell of 144 sites, in which the faults lie 26 Å apart and the guest 9.6 Å from its images. The learned potential PET-MAD, which knows no charge, relaxed 15 starts, with the guest or its neighbours pushed off each site. r²SCAN relaxed every atom, from each ideal site, keeping each start's symmetry. The plane waves faded out smoothly about a cutoff of 570 eV, with Gaussian smearing of 0.2 eV, and energies are taken to zero width. It was relaxed on 3×3×1 k-points, and its energy is on 8×8×2. The DFT code's search for lower electronic states ran on each final structure, on the coarser mesh, and included magnetic ones. PBEsol and RPBE repeated the main sites as single points on r²SCAN's structures, at 330 and 330 eV. The structures were scaled by 0.998 for PBEsol and 1.011 for RPBE, which brings the pure host to that functional's own volume. There is no spin–orbit coupling, and no vibration or temperature. Neighbours are listed out to 3.11 Å, or to 1.22 times the nearest one's distance if that is more.", "known_errors": "These segregation energies haven't been checked against measurements. Wider or longer cells, or denser k-meshes, moved the energies of ten substitutional solutes in nonmagnetic elemental metals by 0.005 eV (5%) on average, and at most by 0.02. Larger cells weren't tried in compounds. A search with three times the starts and no symmetry changed one of 13 cases drawn at random, none of them an interstitial, by over 0.01 eV. That was Ni in TiN, by 0.06, which can leave its site in several directions. A metal's expansion is an estimate, corrected by the finer mesh's stress and a guessed stiffness, and can differ by 0.05 Å from its relaxed structure's.", "segregation_energy_on_the_site_nearest_the_fault's_middle_eV": {"r2SCAN": 0.187, "PBEsol": 0.189, "RPBE": 0.171}, "agreement": "The methods agree on the sign. They span 0.018, or 10% of their mean size.", "lowest_site_near_the_fault": {"height_ang": -1.16, "segregation_energy_eV": {"r2SCAN": -0.49, "PBEsol": -0.464, "RPBE": -0.441}}, "sites": [{"height_ang": 1.11, "segregation_energy_eV": {"r2SCAN": 0.187, "PBEsol": 0.189, "RPBE": 0.171}, "r2SCAN": {"without_the_guest": {"neighbours_ang": "4 Si at 2.636, 4 Si at 2.745, 2 Si at 2.783", "bader_charge_e": 0.92}, "neighbours_ang": "1 Si at 2.562, 1 Si at 2.638, 1 Si at 2.651, 1 Si at 2.724, 2 Si at 2.740, 1 Si at 2.869, 1 Si at 2.921, 1 Si at 2.936, 1 Si at 3.037", "move_off_the_site_ang": 0.15, "bader_charge_e": -1.04, "segregation_on_the_coarser_mesh_eV": 0.192}}, {"height_ang": -1.16, "segregation_energy_eV": {"r2SCAN": -0.49, "PBEsol": -0.464, "RPBE": -0.441}, "r2SCAN": {"without_the_guest": {"neighbours_ang": "2 Si at 2.582, 2 Si at 2.677, 2 Si at 2.698, 2 Si at 2.718, 2 Si at 2.861", "bader_charge_e": 0.93}, "neighbours_ang": "2 Si at 2.569, 2 Si at 2.705, 2 Si at 2.764, 2 Si at 2.788, 2 Si at 2.949", "move_off_the_site_ang": 0.01, "bader_charge_e": -1.08, "segregation_on_the_coarser_mesh_eV": -0.505}}, {"height_ang": -3.3, "segregation_energy_eV": {"r2SCAN": -0.136}, "r2SCAN": {"without_the_guest": {"neighbours_ang": "2 Si at 2.615, 2 Si at 2.623, 4 Si at 2.713, 2 Si at 2.849", "bader_charge_e": 0.95}, "neighbours_ang": "2 Si at 2.599, 1 Si at 2.644, 1 Si at 2.650, 2 Si at 2.760, 1 Si at 2.767, 1 Si at 2.774, 1 Si at 2.928, 1 Si at 2.940", "move_off_the_site_ang": 0.03, "bader_charge_e": -1.06, "segregation_on_the_coarser_mesh_eV": -0.166}}, {"height_ang": -12.06, "segregation_energy_eV": {"r2SCAN": -0.005}, "r2SCAN": {"without_the_guest": {"neighbours_ang": "4 Si at 2.604, 4 Si at 2.724, 2 Si at 2.825", "bader_charge_e": 0.94}, "neighbours_ang": "4 Si at 2.618, 3 Si at 2.775, 1 Si at 2.780, 1 Si at 2.915, 1 Si at 2.927", "move_off_the_site_ang": 0.01, "bader_charge_e": -1.05, "segregation_on_the_coarser_mesh_eV": -0.03}}, {"height_ang": 12.11, "role": "the reference", "stands_at_eV": 0.0, "r2SCAN": {"without_the_guest": {"neighbours_ang": "4 Si at 2.604, 4 Si at 2.724, 2 Si at 2.825", "bader_charge_e": 0.94}, "neighbours_ang": "2 Si at 2.612, 2 Si at 2.625, 2 Si at 2.772, 2 Si at 2.778, 2 Si at 2.919", "move_off_the_site_ang": 0.01, "bader_charge_e": -1.04}}], "change_in_the_fault's_energy_for_each_percent_of_those_sites_mJ_per_m2": {"about": "It's an estimate for dilute guests spread at random, with no segregation. One part sums the energies on the 3 atomic planes of Ta nearest the fault, and is uncertain by about 0.1, from the reference alone. The other is from the fault's own stress, as each per cent changes the lattice by −0.01%, taken as alike along all axes.", "r2SCAN": -4.1, "its_parts": {"from_the_sites": -3.6, "from_the_lattice": -0.5}}, "relaxation_volume_at_the_reference_from_the_cell's_pressure_r2SCAN_ang3": -1.3, "clean_fault_r2SCAN": {"energy_mJ_per_m2": 368, "expansion_along_the_normal_ang": 0.12, "volume_for_each_site_ang3": 14.46}, "perfect_crystal_r2SCAN": {"space_group": "P6_222 (180)", "unstrained_cell_to_which_the_indices_refer": {"a_ang": 4.776, "b_ang": 4.776, "c_ang": 6.558, "alpha": 90.0, "beta": 90.0, "gamma": 120.0}, "bulk_modulus_at_fixed_shape_and_sites_GPa": 196}, "structures_r2SCAN": {"about": "The atoms are those nearest the guest, in Å from it, with z along the fault's normal.", "cell_ang": [[9.552, 0.0, 0.0], [-4.776, 8.273, 0.0], [-1.194, 2.068, 26.35]], "at_a_height_of_1.11_ang": ["Pt 0.000 0.000 0.000", "Si 1.034 -0.796 2.205", "Si 1.011 -0.795 -2.303", "Si -1.294 0.747 2.190", "Si 2.316 -1.433 -0.047", "Si 2.350 1.407 -0.041", "Si -1.288 0.740 -2.303", "Si -0.126 2.866 -0.048", "Si -0.149 -2.916 -0.049", "Si -2.584 1.393 -0.050", "Si -2.654 -1.476 -0.042", "Ta 1.052 2.055 2.200", "Ta 1.046 2.041 -2.312", "Ta -1.316 -2.081 2.186", "Ta -1.326 -2.086 -2.308", "Si 3.468 0.731 2.188", "Si 1.085 -3.384 2.177", "Si 1.066 -3.341 -2.281", "Si 3.447 0.757 -2.295", "Si -1.354 3.348 2.178", "Si -1.343 3.295 -2.282", "Si -3.739 -0.762 2.190", "Si -3.727 -0.802 -2.297", "Ta 3.445 -2.075 2.220", "Si -0.190 1.395 4.379", "Si -0.083 -1.433 4.382", "Ta 3.432 -2.071 -2.337", "Ta 4.642 -0.021 -0.073", "Si -0.134 1.264 -4.498", "Ta 2.250 4.107 -0.069"], "at_the_reference": ["Pt 0.000 0.000 0.000", "Si -1.164 -0.745 -2.215", "Si 1.170 0.749 -2.215", "Si -0.058 -1.379 2.232", "Si 0.061 1.382 2.232", "Si -2.376 -1.426 0.034", "Si -0.045 -2.773 -0.014", "Si 0.050 2.778 -0.014", "Si 2.381 1.430 0.034", "Si -2.525 1.462 0.009", "Si 2.530 -1.457 0.009", "Ta -1.190 2.084 -2.172", "Ta 1.196 -2.080 -2.173", "Ta -2.396 -0.006 2.193", "Ta 2.399 0.009 2.193", "Si -1.193 -3.383 -2.190", "Si 1.199 3.388 -2.190", "Si -2.332 -2.727 2.209", "Si 2.337 2.730 2.209", "Si -3.574 0.752 -2.186", "Si 3.579 -0.747 -2.185", "Si -2.434 2.723 2.204", "Si 2.439 -2.720 2.204", "Si -0.039 -1.417 -4.387", "Si 0.046 1.422 -4.387", "Si -1.203 -0.746 4.402", "Si 1.207 0.750 4.402", "Ta -3.557 -2.044 -2.169", "Ta 3.562 2.048 -2.168", "Ta -0.006 4.108 2.190"]}, "run_times": ["r²SCAN relaxation of the perfect crystal, in the DFT code (9 atoms): 55 s on 8 vCPUs (AMD EPYC).", "a search of a boundary's structures on the learned potential PET-MAD (36 atoms): 29 s on 16 vCPUs (AMD EPYC).", "r²SCAN relaxation of a fault, with single points of it and of the perfect crystal, in the DFT code (36 atoms): 494 s on 16 vCPUs (AMD EPYC).", "a search of a guest's sites and forms on the learned potential PET-MAD (144 atoms): 88 s on 16 vCPUs (AMD EPYC).", "r²SCAN runs of the wide cell without a guest, in the DFT code (144 atoms): 205 s on 32 vCPUs (Intel Xeon).", "r²SCAN runs of the wide cell without a guest, in the DFT code (144 atoms): 1,024 s on 16 vCPUs (Intel Xeon).", "r²SCAN relaxation and single point of a guest at one site, in the DFT code (144 atoms): 70 s on one H100.", "r²SCAN relaxation and single point of a guest at one site, in the DFT code, 4 runs (144 atoms): 1,745 to 2,216 s each on 32 vCPUs (AMD EPYC 9755).", "PBEsol search for the perfect crystal's volume, in the DFT code (9 atoms): 19 s on 8 vCPUs (AMD EPYC).", "PBEsol single points on r²SCAN's structures, in the DFT code, 3 runs (144 atoms): 706 to 938 s each on 16 vCPUs (AMD EPYC 9755, Intel Xeon 6975P-C).", "RPBE search for the perfect crystal's volume, in the DFT code (9 atoms): 19 s on 8 vCPUs (AMD EPYC).", "RPBE single points on r²SCAN's structures, in the DFT code, 3 runs (144 atoms): 851 to 1,253 s each on 16 vCPUs (AMD EPYC 9755, Intel Xeon 6975P-C)."]}